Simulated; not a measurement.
{"material": "amorphous Al₆₀Ta₃₀Si₁₀ oxide", "family": "silicate, aluminate and oxynitride glasses", "design": {"Al": 60, "Mg": 0, "Sr": 0, "La": 0, "Y": 0, "Sc": 0, "Ta": 30, "Ti": 0, "nitrogen": 0}, "nominal_atomic_percent": {"Al": 21.05, "Ta": 10.53, "Si": 3.51, "O": 64.91}, "method": "One small cell of this glass, which a learned potential quenched from the melt. r²SCAN in the DFT code relaxed the atoms without spin, in a cell whose volume the potential had set, and HSE06 was run on the result. A gap lies between a cell's highest filled and lowest empty levels at Γ, so tail and defect states count. The formation energy is from the elements' crystals and O₂ and N₂ molecules, with no correction. The quench is many orders of magnitude faster than any real melt's, and the glass has no hydrogen or pores, so a deposited film may be denser or lighter. This composition may crystallise or unmix when it is really melted.", "check_against_measurements": "None of these values has been checked against measurements.", "atoms_in_the_cell": {"Al": 18, "O": 53, "Si": 3, "Ta": 8}, "shows_crystalline_order": false, "formation_energy_ev_per_atom": -3.041, "r2scan_gap_ev": 3.71, "hse06_gap_ev": 4.858, "relaxation": {"converged": true, "steps": 7, "energy_change_ev": -0.208, "largest_force_left_ev_per_angstrom": 0.064}, "structure_from_the_learned_potential": {"cubic_cell_side_angstrom": 10.283, "positions_angstrom": {"Al": [[4.004, 4.269, 1.926], [9.16, 4.191, 0.517], [3.791, 6.385, 4.387], [0.888, 3.191, 6.014], [8.326, 9.308, 3.332], [6.858, 8.2, 9.202], [4.48, 0.259, 5.444], [2.43, 6.947, 1.931], [6.221, 8.043, 5.135], [9.004, 8.526, 6.209], [0.238, 7.035, 3.767], [6.967, 2.946, 8.351], [1.886, 8.093, 5.987], [9.546, 1.277, 7.37], [3.068, 5.048, 6.739], [2.705, 9.36, 3.619], [1.687, 2.69, 0.139], [7.184, 10.138, 7.182]], "O": [[1.108, 4.874, 7.059], [2.844, 6.61, 5.915], [7.708, 1.467, 7.768], [2.968, 9.413, 5.43], [5.488, 2.343, 9.069], [9.705, 5.496, 4.097], [8.095, 8.156, 0.16], [10.205, 0.488, 8.828], [4.365, 10.221, 3.549], [1.986, 7.639, 3.78], [2.916, 6.657, 0.244], [9.684, 5.848, 9.816], [7.913, 8.404, 4.797], [7.905, 8.504, 7.657], [6.527, 4.167, 7.087], [3.4, 5.703, 2.797], [2.755, 3.404, 1.216], [1.157, 1.481, 6.798], [9.35, 3.39, 2.171], [8.56, 5.798, 7.321], [7.485, 4.094, 4.051], [0.162, 7.841, 5.467], [8.438, 5.497, 1.729], [3.866, 0.862, 7.194], [2.986, 9.956, 9.523], [9.428, 8.092, 2.73], [5.006, 0.392, 0.798], [5.02, 3.443, 3.072], [0.603, 2.827, 4.348], [6.362, 6.506, 8.647], [0.547, 8.408, 0.223], [3.196, 8.612, 1.96], [2.665, 2.153, 8.999], [6.011, 9.785, 8.658], [6.335, 6.584, 6.036], [9.626, 3.088, 7.028], [8.967, 0.006, 6.292], [0.783, 1.53, 1.101], [0.347, 3.643, 9.76], [0.747, 6.427, 1.985], [8.986, 0.621, 3.19], [4.379, 4.866, 5.287], [5.4, 7.935, 0.207], [3.888, 5.435, 8.226], [5.904, 9.602, 5.973], [5.09, 4.893, 0.667], [4.998, 7.612, 3.956], [8.168, 3.791, 9.344], [5.367, 1.885, 5.312], [6.82, 9.222, 2.494], [1.42, 8.434, 7.677], [1.465, 0.263, 3.385], [2.762, 3.253, 6.481]], "Si": [[8.757, 4.622, 3.155], [2.621, 1.894, 7.396], [6.919, 5.765, 7.258]], "Ta": [[4.561, 6.208, 9.802], [5.062, 9.222, 1.971], [9.857, 4.692, 8.183], [4.634, 0.71, 9.228], [0.264, 1.592, 2.919], [9.485, 7.203, 0.928], [5.729, 3.59, 4.743], [1.215, 9.486, 9.166]]}}, "structure_relaxed_by_dft": {"cubic_cell_side_angstrom": 10.283, "positions_angstrom": {"Al": [[4.003, 4.286, 1.902], [9.184, 4.181, 0.523], [3.752, 6.436, 4.372], [0.891, 3.174, 6.016], [8.309, 9.311, 3.312], [6.845, 8.215, 9.206], [4.475, 0.268, 5.438], [2.429, 6.941, 1.892], [6.213, 8.047, 5.146], [9.004, 8.546, 6.199], [0.243, 7.021, 3.746], [6.967, 2.955, 8.378], [1.863, 8.095, 5.949], [9.55, 1.272, 7.402], [3.127, 5.052, 6.743], [2.713, 9.347, 3.623], [1.697, 2.667, 0.141], [7.19, 10.159, 7.172]], "O": [[1.099, 4.892, 7.054], [2.869, 6.627, 5.963], [7.709, 1.472, 7.788], [2.968, 9.424, 5.431], [5.489, 2.331, 9.092], [9.695, 5.491, 4.086], [8.102, 8.132, 0.142], [10.23, 0.477, 8.847], [4.351, 10.237, 3.539], [2.016, 7.613, 3.86], [2.924, 6.642, 0.213], [9.716, 5.833, 9.814], [7.898, 8.426, 4.792], [7.885, 8.531, 7.655], [6.519, 4.172, 7.116], [3.412, 5.719, 2.782], [2.739, 3.428, 1.216], [1.179, 1.485, 6.811], [9.396, 3.376, 2.172], [8.562, 5.766, 7.343], [7.49, 4.082, 4.02], [0.136, 7.828, 5.44], [8.436, 5.494, 1.712], [3.89, 0.884, 7.176], [2.973, 9.897, 9.476], [9.41, 8.083, 2.713], [4.956, 0.446, 0.809], [5.013, 3.44, 3.05], [0.637, 2.807, 4.35], [6.359, 6.524, 8.662], [0.55, 8.354, 0.225], [3.185, 8.593, 1.975], [2.7, 2.12, 9.006], [5.976, 9.811, 8.653], [6.353, 6.585, 6.053], [9.636, 3.078, 7.053], [8.966, 0.022, 6.297], [0.828, 1.496, 1.121], [0.356, 3.612, 9.745], [0.76, 6.428, 2.007], [8.987, 0.619, 3.192], [4.384, 4.884, 5.249], [5.388, 7.973, 0.257], [3.923, 5.361, 8.249], [5.903, 9.622, 5.971], [5.109, 4.929, 0.663], [4.988, 7.645, 3.96], [8.162, 3.797, 9.372], [5.349, 1.922, 5.294], [6.799, 9.263, 2.475], [1.323, 8.458, 7.631], [1.425, 0.211, 3.427], [2.767, 3.265, 6.484]], "Si": [[8.765, 4.611, 3.131], [2.643, 1.904, 7.394], [6.913, 5.764, 7.28]], "Ta": [[4.56, 6.216, 9.795], [5.044, 9.238, 1.961], [9.876, 4.682, 8.187], [4.612, 0.72, 9.252], [0.281, 1.561, 2.925], [9.475, 7.185, 0.933], [5.722, 3.607, 4.698], [1.193, 9.442, 9.161]]}}, "run_times": ["a learned potential's quench at 7 K/ps in LAMMPS, 4 melts to a run, 4 runs (399 atoms): 3,192 to 3,708 s each on 4 vCPUs (AMD EPYC).", "a learned potential's quench of 6 small cells in LAMMPS (77 atoms): 175 s on 4 vCPUs (AMD EPYC).", "r²SCAN relaxation, 6 runs (77 to 83 atoms): 42 to 90 s each on 16 vCPUs (Intel Xeon).", "r²SCAN single point, 6 runs (77 to 83 atoms): 8 to 14 s each on 16 vCPUs (Intel Xeon).", "HSE06 single point, 6 runs (77 to 83 atoms): 16 to 31 s each on 16 vCPUs (Intel Xeon)."]}